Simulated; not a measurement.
{"formula": "Ti3Mn4Si4", "space_group": "Immm", "property": "altermagnetism and spin splitting", "method": {"name": "r²SCAN", "program": "dft", "known_error": "Its classing of a given order agreed with a second analysis for all 137 antiferromagnets in our tests, so it is as sure as the calculated order and structure."}, "notes": ["These values belong to the calculated collinear order, which may well not be the real one, and another order would have others.", "The remaining notes are on the crystal's structure and ground state.", "r²SCAN can give a metal moments that are too large, or that the real one lacks, and can choose the wrong order."], "values": {"is_altermagnet": false, "largest_spin_moment_within_a_sphere_μB": 2.32, "best_other_order_less_best_altermagnet_meV_per_magnetic_atom": -92}, "structure": {"cell": {"a": 3.57, "b": 6.74, "c": 12.589}, "sites": [["Ti", "2a", 0, 0, 0], ["Ti", "4j", 0.5, 0, 0.3784], ["Mn", "8l", 0, 0.3033, 0.3255], ["Si", "4h", 0, 0.185, 0.5], ["Si", "4i", 0, 0, 0.2259]], "relaxed_in": "r²SCAN", "starting_structure": "a guess, made by putting other elements into a known structure and scaling its cell"}, "ground_state": {"method": "r²SCAN", "program": "dft", "energy_above_hull_meV_per_atom": 90, "magnetic_order": "antiferromagnetic"}, "notes_on_the_results": {"notes": ["In the calculated order, spins are parallel out to 4.26 Å, and opposed in all of the Mn–Mn pairs at 4.39 Å and in none at 4.45 Å. The real crystal's pattern can be another.", "It isn't an altermagnet, since a translation takes one spin's atoms to the other's, which makes the two spins' bands the same at every k-point. Of the orders that were searched, the best altermagnet lies 92 meV per Mn higher. That compares the best order of each sort on the structure and k-points of the search's rougher runs, and so leaves out what each gains by relaxing."]}}